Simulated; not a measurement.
{"reaction": "IrCp(CO)2 + HCl → IrCl(CO)2 + CpH", "what": "Protolysis in the gas: the Cl of HCl takes the place of Cp on Ir, and that leaves with its H.", "abbreviations": {"CpH": "cyclopentadiene, C5H6", "Cp": "cyclopentadienyl, C5H5"}, "about": "One reaction of two uncharged molecules in the gas. The first is a precursor for atomic layer or chemical vapour deposition, a fragment of one or the product of its earlier exchanges, and the other a co-reactant, etchant, by-product or radical that it may meet. Such reactions run where doses overlap, and are only analogues of those on a surface. The reaction was listed by rule, so the same pair may react faster in another way, and its molecules may never have been made. Each is taken as a monomer, though some, such as BH3 and many of Al's, dimerise. Formulas show which atoms are joined, and no multiple bonds.", "method": {"program": "PySCF 2.15.1, in Gaussian basis sets with density fitting. Elements beyond Kr have scalar-relativistic core potentials, and lighter ones no relativity.", "search": "The learned potential OrbMol-v2 searched each molecule's shapes, conformers and spins. It sought the path from random guesses with the bonds half made, and by drawing the free molecules together, and followed each saddle down on both sides. Isomers of one complex are taken to interconvert freely.", "structures": "The lowest few forms of each molecule and the lowest path's saddles were relaxed in ωB97X-D3(BJ), in def2-TZVP with def2-SVP on C and H. So were that path's intermediates, and the reactants' complex and the deepest one where the potential binds them by over 34 kJ/mol, in one whole spin. That functional also gave the harmonic vibrations (by finite differences), the dipoles, the Mayer bond orders and the Hirshfeld charges, whose free atoms are spherical, spin-restricted Hartree–Fock ones.", "energies": "Single points on those structures in def2-TZVPD, with no counterpoise correction. ωB97M-V is the main method, and each molecule has the spin that is lowest in it. Open shells are unrestricted, and so is a singlet saddle, pair's complex or molecule with a partly filled d shell, where ωB97X-D3(BJ) finds that lower. Those states were tested for stability only in that functional, from which the others start. The d⁰ molecules of Cr, Ru and Os were tested too, unless a doubt says otherwise, but are taken as open shells only where all four functionals prefer that by 8 kJ/mol or more, since exact exchange favours it. Other singlet molecules are restricted and untested. r²SCAN has no exact exchange, and usually puts barriers too low. Spin–orbit coupling is left out, but for the levels of free O, OH and halogen atoms, which are from separate first-order PBE0 runs in our DFT code.", "CCSD(T)": "On restricted Hartree–Fock orbitals with a frozen core, in def2-TZVPP, plus MP2's change on going to def2-QZVPP. It isn't extrapolated to a complete basis. Transition metals' outer s and p shells, and the d shells of Ga to Br and In to I, are correlated in these valence bases with no counterpoise correction, which overbinds their saddles and complexes (by up to 26 kJ/mol, or 39%, in a few tests in MP2).", "thermal_terms": "Ideal gases at 1 bar, of rigid rotors with unscaled harmonic vibrations, each in one conformer. The entropy of modes under about 100 cm⁻¹ is damped by Grimme's formula. All the methods share these terms.", "rates": "Transition-state theory from the free reactants over each saddle, with Eckart's tunnelling. That is in series with their meeting, as hard spheres 5 Å across, and with the products' parting, by detailed balance with such a meeting (or for a single product, with its falling apart at kT/h). They're forward rates, in the limit of high pressure, with any complex in a steady state. An error of 10 kJ/mol changes one eightfold at 300 °C. The shared entropies' error can be tenfold too, and isn't in the spread."}, "known_errors": ["Against measurements on small molecules, ωB97M-V missed three of our five marks. Its reaction enthalpies are off by 7 kJ/mol on average (8%) in 27 cases with no transition metal, which passed, and by 20 (24%) in 14 with one, which missed. Its 16 rates of abstraction are off threefold on average, which passed. Its 12 other rates are off twentyfold, and their changes between like cases by 106%, which missed. The worst are its only two of transition metals: Ti(NMe2)4 with NH3 is ten million times too slow, for no known reason, and Fe(CO)4 with H2, which changes spin, 20,000 times too fast. Its 20 activation energies are off by 7 kJ/mol (42%), which missed. In that order CCSD(T), which lacks that Ti case, is off by 6%, 16%, elevenfold, eightfold and 21%. Four more cases have no calculated rate. Nearly all the rates are of silanes and germanes, and none is of Mo, W, Ru, Rh or Ir, nor of an exchange between centres, a silylation, an addition to an oxo or a transfer of O.", "In 47 random cases with a rate, most of them small, a separate search from other random starts gave one over ten times higher in 1 (2%), by 300,000 times, and over ten times lower in 2.", "DFT refines only the potential's lowest saddle for a stage, unless that fails. "], "molecules": {"IrCp(CO)2": {"spin": "singlet", "reacting_bonds": ["Ir–C 2.24 Å, order 0.39; summed over that group's 5 donor atoms, 1.81"], "charges_e": ["Ir +0.04"], "dipole_D": 3.57, "symmetry_number": 1}, "HCl": {"spin": "singlet", "reacting_bonds": ["H–Cl 1.28 Å, order 0.99"], "dipole_D": 1.26, "symmetry_number": 1}, "IrCl(CO)2": {"spin": "singlet", "reacting_bonds": ["Ir–Cl 2.23 Å, order 0.98"], "charges_e": ["Ir +0.11"], "dipole_D": 1.59, "symmetry_number": 2}, "CpH": {"spin": "singlet", "reacting_bonds": ["H–C 1.11 Å, order 0.92"], "dipole_D": 0.49, "symmetry_number": 2}}, "reaction_enthalpy_at_298_K_kJ_mol": {"ωB97M-V": 104.6, "PW6B95-D3(BJ)": 99.6, "PBE0-D3(BJ)": 96.7, "r²SCAN-D4": 83.8, "CCSD(T)": 107.2, "range": "23.4 kJ/mol, 24% of their mean size", "signs": "agree"}, "of_which_zero_point_kJ_mol": 6.9, "reaction_entropy_at_298_K_J_mol_K": 39.4, "ωB97M-V_reaction_free_energy_at_1_bar_kJ_mol": {"100 °C": 89.9, "200 °C": 86.0, "300 °C": 82.4, "400 °C": 78.8}, "paths": [{"whole_spin": "singlet", "tries": 152, "path": "The lowest found. A lower one may exist.", "stages": [{"saddle_between": "the reactants' complex and the products' complex, by descents in DFT", "imaginary_mode_cm-1": "1290i", "enthalpy_over_the_free_reactants_at_298_K_kJ_mol": {"ωB97M-V": 139.3, "PW6B95-D3(BJ)": 130.6, "PBE0-D3(BJ)": 122.0, "r²SCAN-D4": 110.9, "CCSD(T)": 145.6, "range": "34.7 kJ/mol, 27% of their mean size", "signs": "agree"}, "of_which_zero_point_kJ_mol": -2.9, "entropy_at_298_K_J_mol_K": -141.1, "parting": ["Ir–C 2.24 Å, order 0.41; summed over that group's 5 donor atoms, 1.78", "H–Cl 1.71 Å, order 0.41"], "forming": ["Ir–Cl 3.16 Å, order 0.23", "H–C 1.30 Å, order 0.54"], "charge_on_the_first_reactants_atoms_e": 0.4, "structure_Å": "Ir 0.00 0.00 0.00; C -0.82 -0.09 2.08; H -1.68 -0.73 2.31; C -0.88 1.27 1.62; H -1.79 1.84 1.44; C 0.45 1.71 1.42; H 0.72 2.70 1.07; C 1.42 0.69 1.87; H 2.23 0.96 2.56; C 0.54 -0.46 2.15; H 0.90 -1.44 2.47; C -0.11 -1.69 -0.83; O -0.19 -2.73 -1.29; C -0.24 0.83 -1.67; O -0.40 1.37 -2.67; Cl 3.12 -0.07 -0.49; H 2.20 0.38 0.88"}], "lowest_complexes_found": [{"what": "the products' complex", "enthalpy_over_the_free_reactants_at_298_K_kJ_mol": {"ωB97M-V": -21.6, "PW6B95-D3(BJ)": -17.5, "PBE0-D3(BJ)": -24.9, "r²SCAN-D4": -34.3, "range": "16.8 kJ/mol, 68% of their mean size", "signs": "agree"}, "entropy_at_298_K_J_mol_K": -134.0, "parting": ["Ir–C 2.29 Å, order 0.41; summed over that group's 5 donor atoms, 0.84", "H–Cl 4.97 Å, order 0.00"], "forming": ["Ir–Cl 2.33 Å, order 0.72", "H–C 1.10 Å, order 0.92"], "charge_on_the_first_reactants_atoms_e": 0.24}]}], "rates": {"°C": [100, 200, 300, 400], "log10_rate_constant_cm3_per_molecule_and_s": {"ωB97M-V": [-32.9, -28.8, -26.1, -24.2], "PW6B95-D3(BJ)": [-31.6, -27.8, -25.3, -23.5], "PBE0-D3(BJ)": [-30.5, -26.9, -24.5, -22.9], "r²SCAN-D4": [-28.9, -25.7, -23.5, -22.0], "CCSD(T)": [-33.7, -29.5, -26.7, -24.7], "range": [4.8, 3.8, 3.2, 2.7]}, "ωB97M-V_log10_chance_per_collision": [-23.4, -19.4, -16.8, -14.9], "ωB97M-V_limited_at_300_°C_by": "a saddle", "ωB97M-V_tunnelling_factor_at_the_highest_saddle": [3.1, 2.0, 1.6, 1.4]}, "doubts": ["Some of these results are doubtful; see the notes after them."], "notes_on_the_results": {"doubts": ["DFT didn't confirm the potential's lowest saddle for a stage of the singlet path, so the one given is from its next, which was up to 39 kJ/mol higher."]}, "run_times": ["search over shapes, conformers and spins, with the learned potential OrbMol-v2, 4 runs (2 to 15 atoms): 10 to 77 s each on 4 vCPUs (AMD EPYC).", "ωB97X-D3(BJ) relaxations and vibrations, and single points in four functionals, in PySCF (15 atoms): 1,219 s on 8 vCPUs (Intel Xeon).", "ωB97X-D3(BJ) relaxations and vibrations, and single points in four functionals, in PySCF, 2 runs (2 to 11 atoms): 8 to 154 s each on 4 vCPUs (AMD EPYC).", "ωB97X-D3(BJ) relaxations and vibrations, and single points in four functionals, in PySCF (6 atoms): 1,696 s on 16 vCPUs (AMD EPYC).", "search for a reaction's path, with the learned potential OrbMol-v2, 2 runs (17 atoms): 268 to 818 s each on 16 vCPUs (AMD EPYC, Intel Xeon).", "ωB97X-D3(BJ) saddle search and vibrations, and single points in four functionals, in PySCF (17 atoms): 6,174 s on 8 vCPUs (AMD EPYC).", "ωB97X-D3(BJ) descents from a saddle, in PySCF (17 atoms): 1,956 s on 8 vCPUs (AMD EPYC).", "ωB97X-D3(BJ) relaxation of a complex, its vibrations, and single points in four functionals, in PySCF (17 atoms): 1,534 s on 8 vCPUs (AMD EPYC).", "CCSD(T) in a triple-zeta basis, and MP2 in that and a quadruple-zeta one, in PySCF, 2 runs (15 to 17 atoms): 4,199 to 7,414 s each on 32 vCPUs (AMD EPYC).", "CCSD(T) in a triple-zeta basis, and MP2 in that and a quadruple-zeta one, in PySCF (2 atoms): 4 s on 4 vCPUs (AMD EPYC).", "CCSD(T) in a triple-zeta basis, and MP2 in that and a quadruple-zeta one, in PySCF, 2 runs (6 to 11 atoms): 295 to 553 s each on 8 vCPUs (AMD EPYC)."]}